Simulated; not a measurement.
{"formula": "RaSn3S4", "space_group": "Pm", "property": "band gap", "method": {"name": "HSE06, without phonons or spin–orbit coupling, but for the values that name the coupling", "program": "dft", "known_error": "In our tests on 150 semiconductors to which it gave 1 to 4 eV, HSE06 missed the measured gap by 0.3 eV on average, and was up to about 1 eV too narrow in ionic ones."}, "notes": ["HSE06's band edges were sought on its k-mesh, at points where the ground state's bands lie at or near their edges, and where its own levels pointed to a narrower gap. So a place that symmetry doesn't fix is usually taken from those bands, and is only rough.", "The change that spin–orbit coupling makes to the gap is from HSE06 made self-consistent with it.", "In our tests on 16 gaps under 4 eV, HSE06 with the coupling was 0.2 eV narrower than measured on average, and it can be 1 eV narrower in an ionic crystal.", "Coordinates of k are in the reciprocal axes of the conventional cell.", "The remaining notes are on the crystal's structure and ground state.", "Nearly all the compounds of Ra from which the hull is built are copies of like elements' compounds, so a missing competing phase is likelier than usual."], "structure": {"cell": {"a": 4.59, "b": 4.095, "c": 11.635, "beta": 91.67}, "sites": [["Ra", "1a", 0, 0, 0], ["Sn", "1a", 0.196, 0, 0.5128], ["Sn", "1b", 0.5413, 0.5, 0.7136], ["Sn", "1b", 0.7255, 0.5, 0.247], ["S", "1a", 0.371, 0, 0.2548], ["S", "1a", 0.9094, 0, 0.7197], ["S", "1b", 0.4942, 0.5, 0.9308], ["S", "1b", 0.8435, 0.5, 0.4594]], "relaxed_in": "r²SCAN+rVV10", "starting_structure": "a guess, made by putting other elements into another crystal's structure, with its cell estimated from like compounds, by learned potentials and a fit to DFT's volumes"}, "values": {"band_gap_eV": 1.32, "gap_type": "direct", "valence_top_at": "near k = (0.47, 0, −0.24)", "conduction_bottom_at": "near k = (0.47, 0, −0.24)", "least_direct_gap_eV": 1.32, "band_gap_with_spin_orbit_eV": 1.27, "least_direct_gap_with_spin_orbit_eV": 1.27}, "ground_state": {"method": "r²SCAN+rVV10", "program": "dft", "energy_above_hull_meV_per_atom": 57, "band_gap_eV": 1.05, "band_gap_with_spin_orbit_eV": 1.0, "magnetic_order": "none"}, "notes_on_the_results": {"notes": ["The valence bands are as high at the zone-boundary point k = (0.5, 0, 0), to within 0.01 eV."]}, "run_times": {"this_property": ["HSE06 single point with band energies, 2 runs (8 atoms): 17 s (18 k-points, bands at 4 k-points) and 57 s (72 k-points, bands at 6 k-points) on 16 vCPUs (Intel Xeon).", "HSE06+SOC single point with band energies (8 atoms, 18 k-points, bands at 4 k-points): 4.6 min on 32 vCPUs (Intel Xeon).", "Together these used 2.8 vCPU-hours."]}}